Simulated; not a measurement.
{"material": "P-3m1 CaMg₂N₂(0001) on I-42m Cu₂HgSiTe₄(001)", "family": "junctions of semiconductors and insulators", "design": {"substrate": "Cu2HgSiTe4", "film": "CaMg2N2", "fit": 1}, "method": "One abrupt interface between two stoichiometric slabs in vacuum, at 0 K, with the film strained to the substrate. Indices are on the axes of each space group's standard setting. Each crystal was relaxed beforehand in r²SCAN+rVV10 in VASP. The learned potential PET-MAD ranked its faces and endings, and with D3 chose the arrangement, and but for magnetic metals and some other magnets set the film's thinning and inner displacements and each slab's far face, which DFT holds as they are. r²SCAN+rVV10 in our DFT code (PAW, 480 eV, dipole correction) relaxed up to 6 Å on each side of the interface, and the same atoms of each slab alone, for up to three pairs of endings. The values are those of the pair with the highest work of separation less the cost of its two cuts, which is the potential's less what the bare slabs gain in DFT. Band edges are those of the unstrained bulk crystals in HSE06, plus any spin–orbit shift from r²SCAN in VASP, lined up by the atoms' potentials in each slab's middle, and followed to the interface along any field there.", "check_against_measurements": {"summary": "The valence offsets were compared with published measurements on 103 pairs, whatever face was measured, and the conduction offsets on 40, many of them derived from measured gaps. They were 0.91 and 0.93 eV off (root mean square). Half of the valence offsets were within 0.38 eV, but 19 missed by over 1 eV, and the worst by 3.9 eV. Sorted afterwards, those with a face that is said to be made neutral by a partly filled plane, or with a warning of a field, did no better than predicting no change, and those with a gap of over 6 eV were about 1.2 eV off. The work and the dipole are unchecked. About a fifth of the library was added after this comparison: most of its magnets, ordered alloys and semimetals, every crystal of over 24 atoms, and those with Pr, Nd or a noble gas.", "properties": {"valence offset": {"bar": "missed, with a mean error in a change of 0.92 eV, against a bar of 0.35 and 1.76 for predicting no change", "least_change_taken_as_resolved": "0.95 eV"}, "conduction offset": {"bar": "missed, with a mean error in a change of 0.70 eV, against a bar of 0.35 and 1.42 for predicting no change", "least_change_taken_as_resolved": "0.95 eV"}}}, "warnings": ["Spin–orbit coupling may close or invert Cu₂HgSiTe₄'s gap, which these edges don't allow for, so they may be out by a few tenths of an eV.", "Nothing tests how far the two crystals would react in time, or whether this interface could be grown. Other faces, endings or oxygen contents can give very different values."], "caution": "Some of these results are doubtful; see the notes after them.", "substrate": {"formula": "Cu2HgSiTe4", "space_group": "I-42m", "lattice_lengths_A": [6.121, 6.121, 11.793], "face": "(001)", "cells_in_the_ending": 1, "outer_planes_before_relaxing": "Cu, Te₂ at 1.4 Å, HgSi at 2.9 Å (the cut goes through a plane of Cu₂, and leaves it partly filled, with Cu)", "on_the_relaxed_bare_face": "each element's outermost atom lies at a depth of 0.0 Å for Cu, 0.0 Å for Te, 1.6 Å for Hg and 1.7 Å for Si", "hse06_gap_eV": 0.69, "r2scan_rvv10_gap_without_spin_orbit_coupling_eV": 0.3, "spin_orbit_coupling_included": true, "bare_ionisation_energy_eV": 4.79, "bare_electron_affinity_eV": 4.1}, "film": {"formula": "CaMg2N2", "space_group": "P-3m1", "lattice_lengths_A": [3.523, 3.523, 6.041], "face": "(0001)", "cells_in_the_ending": 1, "outer_planes_before_relaxing": "Mg, N at 0.6 Å, Ca at 2.2 Å", "on_the_relaxed_bare_face": "each element's outermost atom lies at a depth of 0.0 Å for Mg, 0.6 Å for N and 2.2 Å for Ca", "note": "The lattice lengths are the unstrained crystal's, and the bare levels the strained film's.", "hse06_gap_eV": 3.31, "r2scan_rvv10_gap_without_spin_orbit_coupling_eV": 2.78, "spin_orbit_coupling_included": false, "bare_ionisation_energy_eV": 4.0, "bare_electron_affinity_eV": 0.7}, "fit": "10 cells of CaMg₂N₂(0001) on 3 of Cu₂HgSiTe₄(001), with [1-100] along [100], in 112.4 Å² and 246 atoms; the film is strained by +4.2% and +0.3% in the plane and −1.3% along its normal", "values": {"valence_offset_eV": -0.37, "conduction_offset_eV": 2.24, "work_of_separation_J_per_m2": 0.81, "shortest_distance_across_A": 1.94, "interface_dipole_eV": -1.16, "alignment": "straddling (type I), with the lower conduction edge in Cu₂HgSiTe₄ and the higher valence edge in Cu₂HgSiTe₄"}, "standard_errors": {}, "definitions": {"valence_offset_eV": "The film's valence edge less the substrate's.", "conduction_offset_eV": "The film's conduction edge less the substrate's.", "work_of_separation_J_per_m2": "The energy to part the interface into two relaxed slabs, with the film still strained.", "shortest_distance_across_A": "The shortest distance between an atom of the substrate and one of the film.", "interface_dipole_eV": "How far joining raises the film's levels against the substrate's, from where a common vacuum level puts them."}, "search": ["the learned potential PET-MAD, with D3's dispersion, relaxed 32 placings, and has a work of separation of 0.94 J/m² for this one", "Cu₂HgSiTe₄ ends, before relaxing and in one cell of its face, in Cu, Te₂ at 1.4 Å, HgSi at 2.9 Å (the cut goes through a plane of Cu₂, and leaves it partly filled, with Cu)", "CaMg₂N₂ ends, before relaxing and in one cell of its face, in Mg, N at 0.6 Å, Ca at 2.2 Å"], "other_endings": [], "bonding": "shortest distance across 1.94 Å (N–Cu, the film's atom first); contacts within 1.17 times their covalent radii and 0.7 Å of both atoms' shortest: N–Cu 2.7 per nm² at 1.94–1.96 Å, Mg–Cu 3.6 per nm² at 2.51–2.64 Å, Mg–Te 4.4 per nm² at 2.93–3.25 Å", "structure": {"cell_A": [[6.121, 0.0, 0.0], [0.0, 18.364, 0.0], [0.0, 0.0, 53.76]], "symbols": "Cu Te Te Hg Si Te Te Cu Cu Te Te Hg Si Te Te Cu Cu Te Te Hg Si Te Te Cu Cu Te Te Hg Si Te Te Cu Cu Te Te Hg Si Te Te Cu Cu Te Te Hg Si Te Te Cu Cu Te Te Hg Si Te Te Cu Cu Te Te Hg Si Te Te Cu Cu Te Te Hg Si Te Te Cu Cu Te Te Hg Si Te Te Cu Cu Te Te Hg Si Te Te Cu Cu Te Te Hg Si Te Te Cu Mg N Ca N Mg Mg N Ca N Mg Mg N Ca N Mg Mg N Ca N Mg Mg N Ca N Mg Mg N Ca N Mg Mg N Ca N Mg Mg N Ca N Mg Mg N Ca N Mg Mg N Ca N Mg Mg N Ca N Mg Mg N Ca N Mg Mg N Ca N Mg Mg N Ca N Mg Mg N Ca N Mg Mg N Ca N Mg Mg N Ca N Mg Mg N Ca N Mg Mg N Ca N Mg Mg N Ca N Mg Mg N Ca N Mg Mg N Ca N Mg Mg N Ca N Mg Mg N Ca N Mg Mg N Ca N Mg Mg N Ca N Mg Mg N Ca N Mg Mg N Ca N Mg Mg N Ca N Mg Mg N Ca N Mg", "substrate_atoms": 96, "positions_from_the_learned_potential_A": [[3.06, 0.05, 6.9], [1.2, 4.62, 6.93], [4.97, 1.53, 6.93], [3.05, 3.05, 8.43], [6.12, 18.36, 8.59], [4.69, 4.71, 10.15], [1.43, 1.41, 10.15], [6.12, 3.06, 11.5], [3.06, 6.12, 11.5], [4.46, 1.66, 12.85], [1.66, 4.46, 12.85], [0.0, 0.0, 14.45], [3.06, 3.06, 14.45], [1.66, 1.66, 16.05], [4.46, 4.46, 16.05], [3.06, 0.0, 17.4], [0.0, 3.06, 17.4], [1.4, 4.72, 18.75], [4.72, 1.4, 18.75], [3.06, 3.06, 20.34], [0.0, 0.0, 20.34], [4.72, 4.72, 21.94], [1.4, 1.4, 21.94], [6.12, 3.06, 23.29], [3.06, 6.12, 23.29], [4.44, 1.65, 24.64], [1.62, 4.49, 24.62], [6.09, 18.34, 26.27], [3.01, 3.08, 26.19], [1.5, 1.81, 27.79], [4.22, 4.66, 27.71], [6.09, 3.59, 29.07], [3.06, 6.17, 6.9], [1.2, 10.75, 6.93], [4.97, 7.65, 6.93], [3.05, 9.17, 8.43], [6.12, 6.12, 8.59], [4.69, 10.83, 10.15], [1.43, 7.53, 10.15], [6.12, 9.18, 11.5], [3.06, 12.24, 11.5], [4.46, 7.78, 12.85], [1.66, 10.58, 12.85], [0.0, 6.12, 14.45], [3.06, 9.18, 14.45], [1.66, 7.78, 16.05], [4.46, 10.58, 16.05], [3.06, 6.12, 17.4], [0.0, 9.18, 17.4], [1.4, 10.84, 18.75], [4.72, 7.52, 18.75], [3.06, 9.18, 20.34], [0.0, 6.12, 20.34], [4.72, 10.84, 21.94], [1.4, 7.52, 21.94], [6.12, 9.18, 23.29], [3.06, 12.24, 23.29], [4.52, 7.74, 24.64], [1.69, 10.56, 24.66], [0.12, 6.19, 26.34], [3.14, 9.16, 26.21], [1.92, 7.75, 27.92], [4.66, 10.31, 27.89], [5.78, 8.24, 29.07], [3.06, 12.29, 6.9], [1.2, 16.87, 6.93], [4.97, 13.77, 6.93], [3.05, 15.29, 8.43], [6.12, 12.24, 8.59], [4.69, 16.95, 10.15], [1.43, 13.65, 10.15], [6.12, 15.3, 11.5], [3.06, 18.36, 11.5], [4.46, 13.9, 12.85], [1.66, 16.71, 12.85], [0.0, 12.24, 14.45], [3.06, 15.3, 14.45], [1.66, 13.9, 16.05], [4.46, 16.71, 16.05], [3.06, 12.24, 17.4], [0.0, 15.3, 17.4], [1.4, 16.96, 18.75], [4.72, 13.64, 18.75], [3.06, 15.3, 20.34], [0.0, 12.24, 20.34], [4.72, 16.96, 21.94], [1.4, 13.64, 21.94], [6.12, 15.3, 23.29], [3.06, 18.36, 23.29], [4.49, 13.88, 24.67], [1.66, 16.71, 24.66], [6.1, 12.17, 26.3], [3.09, 15.32, 26.24], [1.79, 13.79, 27.79], [4.47, 16.68, 27.91], [6.09, 15.03, 29.12], [2.78, 9.46, 46.86], [3.79, 7.63, 46.28], [1.79, 7.63, 44.7], [2.86, 9.46, 43.09], [3.86, 7.63, 42.55], [2.87, 9.46, 40.89], [3.87, 7.63, 40.34], [1.85, 7.63, 38.74], [2.88, 9.46, 37.14], [3.88, 7.63, 36.59], [2.9, 9.46, 34.93], [3.89, 7.62, 34.38], [1.91, 7.65, 32.82], [2.93, 9.49, 31.35], [3.73, 7.63, 30.54], [2.78, 13.13, 46.86], [3.79, 11.3, 46.28], [1.79, 11.3, 44.7], [2.86, 13.14, 43.09], [3.86, 11.3, 42.55], [2.87, 13.14, 40.89], [3.87, 11.3, 40.34], [1.85, 11.3, 38.74], [2.88, 13.14, 37.14], [3.88, 11.3, 36.59], [2.9, 13.14, 34.94], [3.9, 11.3, 34.41], [1.93, 11.33, 32.83], [2.96, 13.14, 31.34], [3.96, 11.33, 30.57], [5.84, 11.3, 46.86], [0.73, 9.46, 46.28], [4.85, 9.47, 44.7], [5.92, 11.3, 43.09], [0.8, 9.46, 42.55], [5.94, 11.3, 40.89], [0.81, 9.46, 40.34], [4.91, 9.46, 38.74], [5.94, 11.3, 37.14], [0.82, 9.46, 36.59], [5.95, 11.3, 34.93], [0.83, 9.45, 34.4], [4.94, 9.51, 32.73], [6.02, 11.34, 31.26], [1.01, 9.66, 30.61], [2.78, 16.81, 46.86], [3.79, 14.97, 46.28], [1.79, 14.97, 44.7], [2.86, 16.81, 43.09], [3.86, 14.97, 42.55], [2.87, 16.81, 40.89], [3.87, 14.97, 40.34], [1.85, 14.97, 38.74], [2.88, 16.81, 37.14], [3.88, 14.97, 36.59], [2.9, 16.8, 34.94], [3.9, 14.97, 34.4], [1.93, 14.97, 32.81], [2.94, 16.81, 31.33], [3.83, 14.97, 30.57], [5.84, 14.97, 46.86], [0.73, 13.13, 46.28], [4.85, 13.14, 44.7], [5.92, 14.97, 43.09], [0.8, 13.14, 42.55], [5.94, 14.97, 40.89], [0.81, 13.14, 40.34], [4.91, 13.14, 38.74], [5.94, 14.97, 37.14], [0.82, 13.14, 36.59], [5.95, 14.97, 34.94], [0.83, 13.15, 34.41], [4.96, 13.12, 32.76], [6.0, 14.97, 31.07], [0.98, 13.06, 30.62], [2.78, 2.12, 46.86], [3.79, 0.28, 46.28], [1.79, 0.28, 44.7], [2.86, 2.12, 43.09], [3.86, 0.28, 42.55], [2.87, 2.12, 40.89], [3.87, 0.28, 40.34], [1.85, 0.28, 38.74], [2.88, 2.12, 37.14], [3.88, 0.28, 36.59], [2.9, 2.13, 34.92], [3.9, 0.28, 34.41], [1.95, 0.26, 32.85], [3.0, 2.09, 31.34], [3.97, 0.26, 30.57], [5.84, 0.28, 46.86], [0.73, 16.81, 46.28], [4.85, 16.81, 44.7], [5.92, 0.28, 43.09], [0.8, 16.81, 42.55], [5.94, 0.28, 40.89], [0.81, 16.81, 40.34], [4.91, 16.81, 38.74], [5.94, 0.28, 37.14], [0.82, 16.81, 36.59], [5.95, 0.28, 34.93], [0.83, 16.8, 34.41], [4.95, 16.82, 32.77], [6.02, 0.25, 31.26], [0.98, 16.91, 30.64], [2.78, 5.79, 46.86], [3.79, 3.95, 46.28], [1.79, 3.96, 44.7], [2.86, 5.79, 43.09], [3.86, 3.96, 42.55], [2.87, 5.79, 40.89], [3.87, 3.96, 40.34], [1.85, 3.95, 38.74], [2.88, 5.79, 37.14], [3.88, 3.96, 36.59], [2.88, 5.79, 34.92], [3.9, 3.97, 34.38], [1.91, 3.95, 32.77], [2.89, 5.79, 31.31], [3.84, 3.92, 30.54], [5.84, 3.95, 46.86], [0.73, 2.12, 46.28], [4.85, 2.12, 44.7], [5.92, 3.95, 43.09], [0.8, 2.12, 42.55], [5.94, 3.96, 40.89], [0.81, 2.12, 40.34], [4.91, 2.12, 38.74], [5.94, 3.96, 37.14], [0.82, 2.12, 36.59], [5.95, 3.96, 34.92], [0.83, 2.13, 34.4], [4.96, 2.08, 32.75], [6.04, 3.93, 31.0], [1.05, 1.93, 30.65], [5.84, 7.63, 46.86], [0.73, 5.79, 46.28], [4.85, 5.79, 44.7], [5.92, 7.63, 43.09], [0.8, 5.79, 42.55], [5.94, 7.63, 40.89], [0.81, 5.79, 40.34], [4.91, 5.79, 38.74], [5.94, 7.63, 37.14], [0.82, 5.79, 36.59], [5.94, 7.63, 34.93], [0.81, 5.8, 34.37], [4.9, 5.79, 32.74], [5.92, 7.64, 30.92], [0.95, 5.81, 30.52]], "relaxed_positions_A": [[3.06, 0.05, 6.9], [1.2, 4.62, 6.93], [4.97, 1.53, 6.93], [3.05, 3.05, 8.43], [6.12, 18.36, 8.59], [4.69, 4.71, 10.15], [1.43, 1.41, 10.15], [6.12, 3.06, 11.5], [3.06, 6.12, 11.5], [4.46, 1.66, 12.85], [1.66, 4.46, 12.85], [0.0, 0.0, 14.45], [3.06, 3.06, 14.45], [1.66, 1.66, 16.05], [4.46, 4.46, 16.05], [3.06, 0.0, 17.4], [0.0, 3.06, 17.4], [1.4, 4.72, 18.75], [4.72, 1.4, 18.75], [3.06, 3.06, 20.34], [0.0, 0.0, 20.34], [4.72, 4.72, 21.94], [1.4, 1.4, 21.94], [6.12, 3.06, 23.29], [3.06, 6.12, 23.29], [4.44, 1.65, 24.63], [1.62, 4.49, 24.61], [6.1, 18.35, 26.24], [3.01, 3.08, 26.19], [1.52, 1.79, 27.79], [4.24, 4.66, 27.7], [6.08, 3.6, 29.09], [3.06, 6.17, 6.9], [1.2, 10.75, 6.93], [4.97, 7.65, 6.93], [3.05, 9.17, 8.43], [6.12, 6.12, 8.59], [4.69, 10.83, 10.15], [1.43, 7.53, 10.15], [6.12, 9.18, 11.5], [3.06, 12.24, 11.5], [4.46, 7.78, 12.85], [1.66, 10.58, 12.85], [0.0, 6.12, 14.45], [3.06, 9.18, 14.45], [1.66, 7.78, 16.05], [4.46, 10.58, 16.05], [3.06, 6.12, 17.4], [0.0, 9.18, 17.4], [1.4, 10.84, 18.75], [4.72, 7.52, 18.75], [3.06, 9.18, 20.34], [0.0, 6.12, 20.34], [4.72, 10.84, 21.94], [1.4, 7.52, 21.94], [6.12, 9.18, 23.29], [3.06, 12.24, 23.29], [4.51, 7.75, 24.63], [1.68, 10.57, 24.65], [0.11, 6.21, 26.28], [3.13, 9.18, 26.22], [1.91, 7.73, 27.88], [4.67, 10.3, 27.91], [5.82, 8.19, 29.1], [3.06, 12.29, 6.9], [1.2, 16.87, 6.93], [4.97, 13.77, 6.93], [3.05, 15.29, 8.43], [6.12, 12.24, 8.59], [4.69, 16.95, 10.15], [1.43, 13.65, 10.15], [6.12, 15.3, 11.5], [3.06, 18.36, 11.5], [4.46, 13.9, 12.85], [1.66, 16.71, 12.85], [0.0, 12.24, 14.45], [3.06, 15.3, 14.45], [1.66, 13.9, 16.05], [4.46, 16.71, 16.05], [3.06, 12.24, 17.4], [0.0, 15.3, 17.4], [1.4, 16.96, 18.75], [4.72, 13.64, 18.75], [3.06, 15.3, 20.34], [0.0, 12.24, 20.34], [4.72, 16.96, 21.94], [1.4, 13.64, 21.94], [6.12, 15.3, 23.29], [3.06, 18.36, 23.29], [4.49, 13.87, 24.66], [1.66, 16.72, 24.64], [6.09, 12.17, 26.29], [3.09, 15.32, 26.21], [1.78, 13.8, 27.77], [4.48, 16.67, 27.87], [6.08, 15.03, 29.13], [2.77, 9.47, 46.89], [3.79, 7.63, 46.32], [1.79, 7.64, 44.73], [2.86, 9.47, 43.12], [3.86, 7.63, 42.59], [2.87, 9.47, 40.93], [3.87, 7.63, 40.37], [1.84, 7.63, 38.78], [2.88, 9.47, 37.18], [3.88, 7.63, 36.63], [2.9, 9.47, 34.95], [3.88, 7.62, 34.39], [1.9, 7.66, 32.84], [2.93, 9.5, 31.36], [3.74, 7.64, 30.57], [2.77, 13.14, 46.89], [3.79, 11.3, 46.32], [1.79, 11.31, 44.73], [2.86, 13.14, 43.12], [3.86, 11.31, 42.59], [2.87, 13.14, 40.93], [3.87, 11.31, 40.37], [1.84, 11.31, 38.78], [2.88, 13.14, 37.18], [3.88, 11.31, 36.63], [2.9, 13.15, 34.96], [3.89, 11.31, 34.42], [1.93, 11.33, 32.86], [2.95, 13.14, 31.35], [3.95, 11.34, 30.6], [5.83, 11.3, 46.89], [0.73, 9.47, 46.32], [4.85, 9.47, 44.73], [5.92, 11.31, 43.12], [0.8, 9.47, 42.59], [5.93, 11.31, 40.93], [0.81, 9.47, 40.37], [4.9, 9.47, 38.78], [5.94, 11.31, 37.18], [0.82, 9.47, 36.63], [5.95, 11.3, 34.96], [0.82, 9.45, 34.41], [4.94, 9.51, 32.75], [6.01, 11.34, 31.29], [1.01, 9.68, 30.62], [2.77, 16.81, 46.89], [3.79, 14.98, 46.32], [1.79, 14.98, 44.73], [2.86, 16.82, 43.12], [3.86, 14.98, 42.59], [2.87, 16.82, 40.93], [3.87, 14.98, 40.37], [1.84, 14.98, 38.78], [2.88, 16.82, 37.18], [3.88, 14.98, 36.63], [2.9, 16.81, 34.97], [3.9, 14.98, 34.41], [1.92, 14.98, 32.83], [2.94, 16.82, 31.35], [3.82, 14.98, 30.6], [5.83, 14.98, 46.89], [0.73, 13.14, 46.32], [4.85, 13.14, 44.73], [5.92, 14.98, 43.12], [0.8, 13.14, 42.59], [5.93, 14.98, 40.93], [0.81, 13.14, 40.37], [4.9, 13.14, 38.78], [5.94, 14.98, 37.18], [0.82, 13.14, 36.63], [5.95, 14.98, 34.97], [0.83, 13.15, 34.42], [4.95, 13.14, 32.79], [5.99, 14.96, 31.07], [0.97, 13.07, 30.65], [2.77, 2.12, 46.89], [3.79, 0.29, 46.32], [1.79, 0.29, 44.73], [2.86, 2.12, 43.12], [3.86, 0.29, 42.59], [2.87, 2.12, 40.93], [3.87, 0.29, 40.37], [1.84, 0.29, 38.78], [2.88, 2.12, 37.18], [3.88, 0.29, 36.63], [2.9, 2.13, 34.95], [3.9, 0.28, 34.43], [1.94, 0.26, 32.87], [2.99, 2.1, 31.36], [3.96, 0.27, 30.61], [5.83, 0.29, 46.89], [0.73, 16.81, 46.32], [4.85, 16.82, 44.73], [5.92, 0.29, 43.12], [0.8, 16.82, 42.59], [5.93, 0.29, 40.93], [0.81, 16.82, 40.37], [4.9, 16.82, 38.78], [5.94, 0.29, 37.18], [0.82, 16.82, 36.63], [5.95, 0.29, 34.96], [0.83, 16.81, 34.42], [4.95, 16.83, 32.79], [6.01, 0.26, 31.29], [0.98, 16.93, 30.64], [2.77, 5.79, 46.89], [3.79, 3.96, 46.32], [1.79, 3.96, 44.73], [2.86, 5.8, 43.12], [3.86, 3.96, 42.59], [2.87, 5.8, 40.93], [3.87, 3.96, 40.37], [1.84, 3.96, 38.78], [2.88, 5.8, 37.18], [3.88, 3.96, 36.63], [2.88, 5.8, 34.95], [3.89, 3.98, 34.39], [1.91, 3.95, 32.8], [2.89, 5.8, 31.33], [3.84, 3.93, 30.57], [5.83, 3.96, 46.89], [0.73, 2.12, 46.32], [4.85, 2.13, 44.73], [5.92, 3.96, 43.12], [0.8, 2.12, 42.59], [5.93, 3.96, 40.93], [0.81, 2.12, 40.37], [4.9, 2.12, 38.78], [5.94, 3.96, 37.18], [0.82, 2.12, 36.63], [5.94, 3.96, 34.95], [0.83, 2.13, 34.41], [4.96, 2.09, 32.77], [6.04, 3.91, 31.02], [1.03, 1.95, 30.68], [5.83, 7.63, 46.89], [0.73, 5.79, 46.32], [4.85, 5.8, 44.73], [5.92, 7.63, 43.12], [0.8, 5.8, 42.59], [5.93, 7.63, 40.93], [0.81, 5.8, 40.37], [4.9, 5.8, 38.78], [5.94, 7.63, 37.18], [0.82, 5.8, 36.63], [5.93, 7.64, 34.96], [0.81, 5.81, 34.38], [4.89, 5.8, 32.77], [5.91, 7.63, 30.95], [0.94, 5.8, 30.55]], "largest_force_eV_per_A": 0.036}, "notes_on_the_results": {"known_limit": "Our DFT code often warns that a k-mesh, which is shifted off Γ, lacks the crystal's symmetry. For 107 bulk crystals with that warning, the HSE06 gaps were within 0.1 eV of VASP's. Its effect on the slabs is untested. ", "warnings": ["Cu₂HgSiTe₄'s bare levels, and so the dipole, are those of its partly filled plane, and may be far from a real surface's. So may the line-up, where the crystals hardly bond.", "Alone, the slab of Cu₂HgSiTe₄ has rearranged, moving an atom of Cu by 1.3 Å. Its bare levels are that slab's, and the work is measured against it."]}, "run_times": ["structure search with the learned potential PET-MAD and D3 (246 atoms): 293 s on 16 vCPUs (Intel Xeon).", "r²SCAN+rVV10 potentials and edges of a bulk crystal in our DFT code, 2 runs (5 to 8 atoms): 5 to 10 s each on 16 vCPUs (AMD EPYC).", "HSE06 band edges of a bulk crystal in our DFT code, 2 runs (5 to 8 atoms): 5 to 24 s each on 16 vCPUs (AMD EPYC).", "r²SCAN+rVV10 relaxation of a slab in our DFT code, 3 runs (96 to 246 atoms): 267 to 3,454 s each on 16 vCPUs (AMD EPYC, Intel Xeon).", "r²SCAN+rVV10 single point of a slab in our DFT code, 3 runs (96 to 246 atoms): 97 to 810 s each on 16 vCPUs (AMD EPYC, Intel Xeon)."]}